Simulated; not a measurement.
{"formula": "Sc6Ag2CO", "space_group": "Fm-3m", "property": "Bader charges", "method": {"name": "r²SCAN, with Bader's analysis of the density", "program": "our DFT code", "known_error": "In our tests on over 100 crystals, our DFT code's and VASP's mean charges of an element differed by 0.01 e in the median, and by about 0.3 e at most, in perchlorates, where our DFT code's match a calculation with all the electrons."}, "notes": ["A Bader charge is not an oxidation state: in a salt it's usually smaller, and in an alloy it also counts how the atoms share the space.", "Our own script averages the atoms' charges, and gives any maximum of the density on a bond between two like atoms of a non-metal or metalloid to those atoms.", "Electrons between the atoms, as in an electride, count as an atom's unless the density has a maximum there."], "caution": "The crystal's structure or ground state is in some doubt; see the notes after the results.", "values": {"mean_charges_e": {"Sc": 1.49, "Ag": -2.5, "C": -2.39, "O": -1.58}, "mean_basin_volumes_Å3": {"Sc": 12.2, "Ag": 37.0, "C": 16.9, "O": 12.8}}, "structure": {"cell": {"a": 8.91}, "sites": [["Sc", "24e", 0.2481, 0, 0], ["Ag", "8c", 0.25, 0.25, 0.25], ["C", "4a", 0, 0, 0], ["O", "4b", 0.5, 0.5, 0.5]], "relaxed_in": "r²SCAN", "starting_structure": "a guess, made by putting other elements into another crystal's structure, and relaxing or resizing it with learned potentials"}, "ground_state": {"method": "r²SCAN", "program": "our DFT code", "energy_above_hull_meV_per_atom": 10, "magnetic_order": "ferromagnetic"}, "notes_on_the_results": {"notes": ["The remaining notes are on the crystal's structure and ground state.", "DFT often gives a metal weak moments that the real one lacks, so this one's may not be real."]}, "run_times": {"this_property": ["Our DFT code, r²SCAN single point with Bader charges (10 atoms, 8×8×8 k-mesh, spin-polarised): 35 s on 4 vCPUs (AMD EPYC)."]}}